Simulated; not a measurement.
{"formula": "Ca3Rh2(SeO3)6", "space_group": "R-3c", "property": "effective masses", "method": {"name": "r²SCAN without spin–orbit coupling or phonons, as the bare bands' conductivity masses, averaged over each edge's carriers at 300 K", "program": "The DFT code and BoltzTraP2 26.3.1"}, "notes": ["A carrier's mass is the harmonic mean over directions.", "The distance to the next band is the least at one k-point, among the states within 0.1 eV of the edge.", "Coordinates of k are in the reciprocal axes of the conventional cell.", "The remaining notes are on the crystal's structure and ground state.", "In our tests on compounds of Rh, Ir, Pd, Pt or Au with oxygen or a halogen, the gap in r²SCAN was typically 30 to 50% narrower than HSE06's, which may itself be too wide."], "caution": "Some of these results are doubtful; see the notes after them.", "values": {"electron_mass_mₑ": 4.2, "electron_masses_by_direction_mₑ": {"in the ab plane": 3.8, "along c": 5.2}, "electron_density_of_states_mass_mₑ": 6.9, "effective_density_of_conduction_states_at_300_K_per_cm3": 4.6e+20, "conduction_bottom_at": "zone-boundary point k = (0, 0.5, 1)", "distance_to_the_next_conduction_band_eV": 0.0, "hole_mass_mₑ": 6.2, "hole_masses_by_direction_mₑ": {"in the ab plane": 5.5, "along c": 8.3}, "hole_density_of_states_mass_mₑ": 8.3, "effective_density_of_valence_states_at_300_K_per_cm3": 6e+20, "valence_top_at": "zone-boundary point k = (0, 0.5, 1)", "distance_to_the_next_valence_band_eV": 0.0}, "structure": {"cell": {"a": 8.489, "c": 39.378}, "sites": [["Ca", "18e", 0.4076, 0, 0.25], ["Rh", "6a", 0, 0, 0.25], ["Rh", "6b", 0, 0, 0], ["Se", "36f", 0.0119, 0.2984, 0.8035], ["O", "36f", 0.0608, 0.2298, 0.3913], ["O", "36f", 0.0661, 0.211, 0.032], ["O", "36f", 0.0948, 0.2207, 0.2183]], "relaxed_in": "r²SCAN", "starting_structure": "a guess, made by putting other elements into another crystal's structure, and relaxing or resizing it with learned potentials"}, "ground_state": {"method": "r²SCAN", "program": "dft", "energy_above_hull_meV_per_atom": 0, "magnetic_order": "none"}, "notes_on_the_results": {"on_the_method": {"known_error": "We have no test on bands as narrow as its electrons' and holes', whose masses depend strongly on the functional, and whose real carriers often hop as small polarons."}}, "run_times": {"this_property": ["r²SCAN single point with band energies, 5 runs (58 atoms, 16 k-points): from 21 s (bands at 16 k-points) to 6.7 min (bands at 320 k-points) on 16 vCPUs (Intel Xeon), summing to 14 min.", "BoltzTraP2, band interpolation and Boltzmann transport (58 atoms, 14 bands, 224 irreducible k-points): 5 s on 4 vCPUs (AMD EPYC).", "Together these used 3.9 vCPU-hours."]}}